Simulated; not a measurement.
{"formula": "RuPd7", "space_group": "Fm-3m", "property": "plasma frequency and Fermi velocity", "method": {"name": "r²SCAN", "program": "The DFT code and BoltzTraP2 26.3.1", "known_error": "In our tests on 28 metals, its plasma frequencies missed the measured ones by 13% in the median and were mostly too high, most of all in the magnets Fe and FeSn, at 1.7 and 2.6 times the measured."}, "notes": ["BoltzTraP2 interpolated the bands from 3672 irreducible k-points. The sums over the Fermi surface are at 300 K, without spin–orbit coupling, averaged over magnetic domains. The plasma frequency is Drude's, unscreened. All electrons are taken to have one mean free path λ, which isn't calculated. Correlations that make electrons heavier are left out.", "These are the figures of the magnetic order that is given, and can change much with that order.", "The remaining notes are on the crystal's structure and ground state.", "r²SCAN can give a metal moments that are too large, or that the real one lacks, and can choose the wrong order."], "caution": "The crystal's structure or ground state is in some doubt; see the notes after the results.", "values": {"plasma_frequency_eV": 3.43, "rms_fermi_velocity_1e5_m_per_s": 2.27, "resistivity_times_mean_free_path_1e-16_ohm_m2": 11.4}, "structure": {"cell": {"a": 7.812}, "sites": [["Ru", "4a", 0, 0, 0], ["Pd", "4b", 0.5, 0.5, 0.5], ["Pd", "24d", 0, 0.25, 0.25]], "relaxed_in": "r²SCAN", "starting_structure": "a guess, made by putting other elements into a known structure and scaling its cell"}, "ground_state": {"method": "r²SCAN", "program": "dft", "energy_above_hull_meV_per_atom": 89, "magnetic_order": "antiferromagnetic", "kind_of_order_is_decided_in_this_method": false}, "notes_on_the_results": {"notes": ["On their own k-mesh, these sums have 1.30 states per eV and atom at the Fermi level.", "The remaining notes are on the crystal's structure and ground state.", "The magnetic order is undecided, since the lowest states are too close to rank with confidence.", "In its magnetic order, a distortion strains the crystal by up to 0.5%, which is averaged out in the structure that is given.", "The ground state leaves out spin–orbit coupling, which is strong on Ru, and can change or remove the moments, and with them the order and any gap."]}, "run_times": {"this_property": ["r²SCAN single point with band energies, 37 runs (16 atoms, 512 k-points, spin-polarised): from 31 s (bands at 40 k-points) to 78 s (bands at 245 k-points) on 16 vCPUs (AMD EPYC), summing to 37 min.", "BoltzTraP2, band interpolation and Boltzmann transport, 5 runs (16 atoms, 40 bands): from 7 s (40 irreducible k-points) to 43 s (1,404 irreducible k-points) on 4 vCPUs (AMD EPYC), summing to 81 s.", "BoltzTraP2, band interpolation and Boltzmann transport (16 atoms, 40 bands, 3,672 irreducible k-points): 1.7 min on 32 vCPUs (AMD EPYC).", "Together these used 11 vCPU-hours."]}}